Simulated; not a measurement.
{"material": "F-43m BP(110) on Pnma NdRhO₃(100)", "family": "junctions of semiconductors and insulators", "design": {"substrate": "NdRhO3", "film": "BP", "fit": 1}, "method": "One abrupt interface between two stoichiometric slabs in vacuum, at 0 K, with the film strained to the substrate. Indices are on the axes of each space group's standard setting. Each crystal was relaxed beforehand in r²SCAN+rVV10 in VASP. The learned potential PET-MAD ranked its faces and endings, and with D3 chose the arrangement, and but for magnetic metals and some other magnets set the film's thinning and inner displacements and each slab's far face, which DFT holds as they are. r²SCAN+rVV10 in our DFT code (PAW, 480 eV, dipole correction) relaxed up to 6 Å on each side of the interface, and the same atoms of each slab alone, for up to three pairs of endings. The values are those of the pair with the highest work of separation less the cost of its two cuts, which is the potential's less what the bare slabs gain in DFT. Band edges are those of the unstrained bulk crystals in HSE06, plus any spin–orbit shift from r²SCAN in VASP, lined up by the atoms' potentials in each slab's middle, and followed to the interface along any field there.", "check_against_measurements": {"summary": "The valence offsets were compared with published measurements on 103 pairs, whatever face was measured, and the conduction offsets on 40, many of them derived from measured gaps. They were 0.91 and 0.93 eV off (root mean square). Half of the valence offsets were within 0.38 eV, but 19 missed by over 1 eV, and the worst by 3.9 eV. Sorted afterwards, those with a face that is said to be made neutral by a partly filled plane, or with a warning of a field, did no better than predicting no change, and those with a gap of over 6 eV were about 1.2 eV off. The work and the dipole are unchecked. About a fifth of the library was added after this comparison: most of its magnets, ordered alloys and semimetals, every crystal of over 24 atoms, and those with Pr, Nd or a noble gas.", "properties": {"valence offset": {"bar": "missed, with a mean error in a change of 0.92 eV, against a bar of 0.35 and 1.76 for predicting no change", "least_change_taken_as_resolved": "0.95 eV"}, "conduction offset": {"bar": "missed, with a mean error in a change of 0.70 eV, against a bar of 0.35 and 1.42 for predicting no change", "least_change_taken_as_resolved": "0.95 eV"}}}, "known_limit": "Our DFT code often warns that a k-mesh, which is shifted off Γ, lacks the crystal's symmetry. For 107 bulk crystals with that warning, the HSE06 gaps were within 0.1 eV of VASP's. Its effect on the slabs is untested.", "warnings": ["The 4f electrons of Nd are held in the core, as for a trivalent atom, by pslibrary's PAW files with an added f projector that was set by agreement with VASP.", "In real NdRhO₃, 4f levels can lie inside this gap, which may then be narrower, and neither code has them.", "Nothing tests how far the two crystals would react in time, or whether this interface could be grown. Other faces, endings or oxygen contents can give very different values."], "caution": "Some of these results are doubtful; see the notes after them.", "substrate": {"formula": "NdRhO3", "space_group": "Pnma", "lattice_lengths_A": [5.823, 7.769, 5.342], "face": "(100)", "cells_in_the_ending": 1, "outer_planes_before_relaxing": "O, O at 0.6 Å, NdO at 1.4 Å, Rh₂O at 1.8 Å (the cut goes through a plane of O₂, and leaves it partly filled, with O)", "on_the_relaxed_bare_face": "each element's outermost atom lies at a depth of 0.0 Å for O, 0.7 Å for Nd and 1.1 Å for Rh", "hse06_gap_eV": 2.26, "r2scan_rvv10_gap_without_spin_orbit_coupling_eV": 0.92, "spin_orbit_coupling_included": true, "bare_ionisation_energy_eV": 6.36, "bare_electron_affinity_eV": 4.1}, "film": {"formula": "BP", "space_group": "F-43m", "lattice_lengths_A": [4.527, 4.527, 4.527], "face": "(110)", "cells_in_the_ending": 1, "outer_planes_before_relaxing": "BP, BP at 1.6 Å", "on_the_relaxed_bare_face": "each element's outermost atom lies at a depth of 0.0 Å for P and 0.5 Å for B", "note": "The lattice lengths are the unstrained crystal's, and the bare levels the strained film's.", "hse06_gap_eV": 1.95, "r2scan_rvv10_gap_without_spin_orbit_coupling_eV": 1.38, "spin_orbit_coupling_included": false, "bare_ionisation_energy_eV": 5.9, "bare_electron_affinity_eV": 3.95}, "fit": "3 cells of BP(110) on 1 of NdRhO₃(100), with [1-1-2] along [001], in 41.5 Å² and 164 atoms; the film is strained by −0.9% and −3.6% in the plane and +0.9% along its normal", "values": {"valence_offset_eV": 1.62, "conduction_offset_eV": 1.31, "work_of_separation_J_per_m2": 3.27, "shortest_distance_across_A": 1.42, "interface_dipole_eV": 1.17, "alignment": "staggered (type II), with the lower conduction edge in NdRhO₃ and the higher valence edge in BP"}, "standard_errors": {"valence_offset_eV": 0.06, "conduction_offset_eV": 0.06, "interface_dipole_eV": 0.06}, "definitions": {"valence_offset_eV": "The film's valence edge less the substrate's.", "conduction_offset_eV": "The film's conduction edge less the substrate's.", "work_of_separation_J_per_m2": "The energy to part the interface into two relaxed slabs, with the film still strained.", "shortest_distance_across_A": "The shortest distance between an atom of the substrate and one of the film.", "interface_dipole_eV": "How far joining raises the film's levels against the substrate's, from where a common vacuum level puts them.", "standard_errors": "Rough allowances for tied endings, a field in a slab, charge in r²SCAN's bands or a semimetal's gap on the k-mesh. They aren't statistical, and leave out the method's own error."}, "search": ["the learned potential PET-MAD, with D3's dispersion, relaxed 48 placings of 2 pairs of endings, and has a work of separation of 3.23 J/m² for this one", "NdRhO₃ ends, before relaxing and in one cell of its face, in O, O at 0.6 Å, NdO at 1.4 Å, Rh₂O at 1.8 Å (the cut goes through a plane of O₂, and leaves it partly filled, with O)", "BP ends, before relaxing and in one cell of its face, in BP, BP at 1.6 Å", "the potential has no spin, and was given La in place of Nd"], "other_endings": ["in the same DFT with NdRhO₃ ending in O₂, NdO at 0.8 Å, Rh₂O at 1.2 Å, Nd at 1.6 Å, which ranks 0.20 J/m² behind: valence offset +1.23 eV, conduction offset +0.92 eV, dipole +1.50 eV and work of separation 2.93 J/m², with a bare ionisation energy of 5.63 eV for NdRhO₃ and B–O nearest across (its joined cell's furthest atom, of O, moved 1.30 Å; less sure, for a field in a slab, states deep in a bare slab's gap and a rearranged joined cell)"], "bonding": "shortest distance across 1.42 Å (B–O, the film's atom first); contacts within 1.17 times their covalent radii and 0.7 Å of both atoms' shortest: B–O 7.2 per nm² at 1.42–1.49 Å, P–Rh 4.8 per nm² at 2.36–2.41 Å, P–Nd 4.8 per nm² at 2.88–3.09 Å", "structure": {"cell_A": [[5.342, 0.0, 0.0], [0.0, 7.769, 0.0], [0.0, 0.0, 60.48]], "symbols": "O O Nd O Rh Rh O Nd O O O O Nd O Rh Rh O Nd O O O O Nd O Rh Rh O Nd O O O O Nd O Rh Rh O Nd O O O O Nd O Rh Rh O Nd O O O O Nd O Rh Rh O Nd O O O O Nd O Rh Rh O Nd O O O O Nd O Rh Rh O Nd O O B P B P B P B P B P B P B P B P B P B P B P B P B P B P B P B P B P B P B P B P B P B P B P B P B P B P B P B P B P B P B P B P B P B P B P B P B P B P B P B P B P B P", "substrate_atoms": 80, "positions_from_the_learned_potential_A": [[0.74, 3.73, 7.64], [4.4, 0.1, 7.67], [5.32, 5.81, 8.32], [2.44, 1.86, 8.42], [2.79, 7.74, 8.81], [2.33, 3.69, 8.89], [3.0, 5.69, 8.78], [5.21, 1.9, 8.89], [1.0, 4.47, 10.1], [0.98, 7.43, 9.86], [3.76, 3.41, 10.44], [3.64, 0.3, 10.61], [2.58, 5.85, 11.27], [0.56, 1.94, 11.32], [0.03, 0.01, 11.65], [0.01, 3.85, 11.7], [4.81, 5.81, 11.87], [2.8, 1.96, 12.09], [1.68, 4.29, 12.86], [1.68, 7.36, 12.86], [4.36, 3.48, 13.49], [4.36, 0.41, 13.49], [0.13, 5.83, 14.19], [2.08, 1.94, 14.44], [2.67, 0.0, 14.63], [2.67, 3.88, 14.63], [3.26, 5.83, 14.83], [5.21, 1.94, 15.08], [0.99, 4.29, 15.77], [0.99, 7.36, 15.77], [3.66, 3.48, 16.4], [3.66, 0.41, 16.4], [2.54, 5.83, 17.1], [0.59, 1.94, 17.35], [0.0, 0.0, 17.54], [0.0, 3.88, 17.54], [4.76, 5.83, 17.74], [2.81, 1.94, 17.99], [1.68, 4.29, 18.68], [1.68, 7.36, 18.68], [4.36, 3.48, 19.31], [4.36, 0.41, 19.31], [0.13, 5.83, 20.01], [2.08, 1.94, 20.26], [2.67, 0.0, 20.45], [2.67, 3.88, 20.45], [3.26, 5.83, 20.65], [5.21, 1.94, 20.9], [0.99, 4.29, 21.6], [0.99, 7.36, 21.6], [3.66, 3.48, 22.22], [3.66, 0.41, 22.22], [2.54, 5.83, 22.92], [0.59, 1.94, 23.17], [0.0, 0.0, 23.37], [0.0, 3.88, 23.37], [4.76, 5.83, 23.56], [2.81, 1.94, 23.81], [1.68, 4.29, 24.51], [1.68, 7.36, 24.51], [4.34, 3.55, 25.14], [4.37, 0.34, 25.15], [0.17, 5.79, 25.92], [2.24, 1.96, 26.35], [2.69, 7.72, 26.27], [2.7, 3.97, 26.34], [3.24, 5.85, 26.47], [5.27, 1.96, 26.54], [1.17, 4.29, 27.76], [1.08, 7.36, 27.5], [3.81, 3.87, 28.04], [3.69, 0.11, 28.12], [2.56, 5.9, 28.89], [0.18, 1.91, 28.84], [0.01, 0.03, 29.39], [0.1, 3.73, 29.63], [0.01, 5.77, 30.22], [2.63, 2.01, 28.93], [1.76, 0.24, 30.43], [3.85, 3.03, 30.64], [3.71, 1.06, 52.35], [2.05, 0.3, 52.84], [1.26, 0.93, 51.07], [4.82, 0.27, 51.04], [3.93, 0.93, 49.42], [2.13, 0.28, 49.44], [1.26, 0.93, 47.81], [4.81, 0.28, 47.81], [3.94, 0.93, 46.2], [2.14, 0.28, 46.2], [1.26, 0.93, 44.58], [4.81, 0.28, 44.58], [3.94, 0.93, 42.97], [2.14, 0.28, 42.97], [1.26, 0.93, 41.35], [4.81, 0.28, 41.35], [3.94, 0.93, 39.74], [2.14, 0.28, 39.74], [1.26, 0.93, 38.12], [4.81, 0.28, 38.12], [3.94, 0.92, 36.5], [2.14, 0.28, 36.51], [1.26, 0.94, 34.9], [4.81, 0.27, 34.87], [3.91, 0.95, 33.27], [2.14, 0.29, 33.3], [1.27, 0.88, 31.64], [4.8, 0.25, 31.68], [0.14, 3.65, 52.35], [3.83, 2.89, 52.84], [3.05, 3.52, 51.07], [1.25, 2.86, 51.04], [0.37, 3.52, 49.42], [3.91, 2.87, 49.44], [3.04, 3.52, 47.81], [1.25, 2.87, 47.81], [0.37, 3.52, 46.2], [3.92, 2.87, 46.2], [3.04, 3.52, 44.58], [1.25, 2.87, 44.58], [0.37, 3.52, 42.97], [3.92, 2.87, 42.97], [3.04, 3.52, 41.35], [1.25, 2.87, 41.35], [0.37, 3.52, 39.74], [3.92, 2.87, 39.74], [3.04, 3.52, 38.12], [1.25, 2.87, 38.12], [0.37, 3.52, 36.51], [3.92, 2.86, 36.52], [3.05, 3.52, 34.93], [1.25, 2.87, 34.89], [0.39, 3.51, 33.27], [3.92, 2.87, 33.34], [3.1, 3.56, 31.73], [1.23, 2.92, 31.6], [1.93, 6.24, 52.35], [0.27, 5.48, 52.84], [4.83, 6.11, 51.07], [3.03, 5.45, 51.04], [2.15, 6.11, 49.42], [0.35, 5.46, 49.44], [4.83, 6.11, 47.81], [3.03, 5.46, 47.81], [2.15, 6.11, 46.2], [0.36, 5.46, 46.2], [4.83, 6.11, 44.58], [3.03, 5.46, 44.58], [2.15, 6.11, 42.97], [0.36, 5.46, 42.97], [4.83, 6.11, 41.35], [3.03, 5.46, 41.35], [2.15, 6.11, 39.74], [0.36, 5.46, 39.74], [4.83, 6.11, 38.12], [3.03, 5.46, 38.12], [2.16, 6.11, 36.52], [0.36, 5.46, 36.5], [4.83, 6.1, 34.87], [3.03, 5.46, 34.92], [2.17, 6.12, 33.32], [0.38, 5.45, 33.24], [4.84, 6.08, 31.6], [3.02, 5.47, 31.76]], "relaxed_positions_A": [[0.74, 3.73, 7.64], [4.4, 0.1, 7.67], [5.32, 5.81, 8.32], [2.44, 1.86, 8.42], [2.79, 7.74, 8.81], [2.33, 3.69, 8.89], [3.0, 5.69, 8.78], [5.21, 1.9, 8.89], [1.0, 4.47, 10.1], [0.98, 7.43, 9.86], [3.76, 3.41, 10.44], [3.64, 0.3, 10.61], [2.58, 5.85, 11.27], [0.56, 1.94, 11.32], [0.03, 0.01, 11.65], [0.01, 3.85, 11.7], [4.81, 5.81, 11.87], [2.8, 1.96, 12.09], [1.68, 4.29, 12.86], [1.68, 7.36, 12.86], [4.36, 3.48, 13.49], [4.36, 0.41, 13.49], [0.13, 5.83, 14.19], [2.08, 1.94, 14.44], [2.67, 0.0, 14.63], [2.67, 3.88, 14.63], [3.26, 5.83, 14.83], [5.21, 1.94, 15.08], [0.99, 4.29, 15.77], [0.99, 7.36, 15.77], [3.66, 3.48, 16.4], [3.66, 0.41, 16.4], [2.54, 5.83, 17.1], [0.59, 1.94, 17.35], [0.0, 0.0, 17.54], [0.0, 3.88, 17.54], [4.76, 5.83, 17.74], [2.81, 1.94, 17.99], [1.68, 4.29, 18.68], [1.68, 7.36, 18.68], [4.36, 3.48, 19.31], [4.36, 0.41, 19.31], [0.13, 5.83, 20.01], [2.08, 1.94, 20.26], [2.67, 0.0, 20.45], [2.67, 3.88, 20.45], [3.26, 5.83, 20.65], [5.21, 1.94, 20.9], [0.99, 4.29, 21.6], [0.99, 7.36, 21.6], [3.66, 3.48, 22.22], [3.66, 0.41, 22.22], [2.54, 5.83, 22.92], [0.59, 1.94, 23.17], [0.0, 0.0, 23.37], [0.0, 3.88, 23.37], [4.76, 5.83, 23.56], [2.81, 1.94, 23.81], [1.68, 4.29, 24.51], [1.68, 7.36, 24.51], [4.35, 3.53, 25.12], [4.36, 0.39, 25.12], [0.18, 5.77, 25.89], [2.2, 1.96, 26.28], [2.69, 7.71, 26.26], [2.7, 3.98, 26.31], [3.29, 5.85, 26.47], [5.26, 1.95, 26.55], [1.19, 4.33, 27.7], [1.05, 7.35, 27.42], [3.83, 3.78, 27.95], [3.68, 0.18, 28.06], [2.53, 5.95, 28.85], [0.24, 1.9, 28.79], [0.01, 0.02, 29.32], [0.11, 3.72, 29.59], [0.04, 5.74, 30.15], [2.62, 2.02, 28.9], [1.78, 0.22, 30.33], [3.88, 2.99, 30.57], [3.72, 1.05, 52.28], [2.07, 0.29, 52.78], [1.28, 0.92, 51.01], [4.83, 0.26, 50.98], [3.95, 0.92, 49.35], [2.15, 0.27, 49.37], [1.28, 0.92, 47.75], [4.82, 0.27, 47.75], [3.95, 0.92, 46.13], [2.15, 0.27, 46.13], [1.28, 0.92, 44.52], [4.82, 0.27, 44.52], [3.95, 0.92, 42.9], [2.15, 0.27, 42.9], [1.28, 0.92, 41.29], [4.82, 0.27, 41.29], [3.95, 0.92, 39.67], [2.15, 0.27, 39.67], [1.28, 0.92, 38.06], [4.82, 0.27, 38.06], [3.95, 0.91, 36.43], [2.15, 0.27, 36.44], [1.28, 0.92, 34.83], [4.83, 0.25, 34.8], [3.93, 0.93, 33.19], [2.15, 0.28, 33.23], [1.28, 0.87, 31.54], [4.83, 0.22, 31.61], [0.16, 3.64, 52.28], [3.85, 2.88, 52.78], [3.06, 3.51, 51.01], [1.27, 2.85, 50.98], [0.39, 3.51, 49.35], [3.93, 2.86, 49.37], [3.06, 3.51, 47.75], [1.26, 2.86, 47.75], [0.39, 3.51, 46.13], [3.93, 2.86, 46.13], [3.06, 3.51, 44.52], [1.26, 2.86, 44.52], [0.39, 3.51, 42.9], [3.93, 2.86, 42.9], [3.06, 3.51, 41.29], [1.26, 2.86, 41.29], [0.39, 3.51, 39.67], [3.93, 2.86, 39.67], [3.06, 3.51, 38.06], [1.26, 2.86, 38.06], [0.39, 3.51, 36.44], [3.94, 2.85, 36.46], [3.06, 3.51, 34.86], [1.27, 2.85, 34.83], [0.41, 3.5, 33.19], [3.93, 2.85, 33.28], [3.13, 3.53, 31.65], [1.25, 2.89, 31.54], [1.94, 6.22, 52.28], [0.29, 5.47, 52.78], [4.84, 6.1, 51.01], [3.05, 5.44, 50.98], [2.17, 6.1, 49.35], [0.37, 5.45, 49.37], [4.84, 6.1, 47.75], [3.04, 5.44, 47.75], [2.17, 6.1, 46.13], [0.37, 5.44, 46.13], [4.84, 6.1, 44.52], [3.04, 5.44, 44.52], [2.17, 6.1, 42.9], [0.37, 5.44, 42.9], [4.84, 6.1, 41.29], [3.04, 5.44, 41.29], [2.17, 6.1, 39.67], [0.37, 5.44, 39.67], [4.84, 6.1, 38.06], [3.04, 5.44, 38.06], [2.17, 6.1, 36.45], [0.37, 5.45, 36.43], [4.85, 6.09, 34.8], [3.05, 5.45, 34.84], [2.18, 6.1, 33.24], [0.4, 5.43, 33.18], [4.87, 6.05, 31.51], [3.03, 5.46, 31.63]], "largest_force_eV_per_A": 0.041}, "notes_on_the_results": {"warnings": ["The slab of NdRhO₃ carries a field, by which its levels are put 0.38 eV lower at the interface than in its middle. The values are less sure for that.", "NdRhO₃'s bare levels, and so the dipole, are those of its partly filled plane, and may be far from a real surface's. So may the line-up, where the crystals hardly bond.", "Alone, the slab of NdRhO₃ has rearranged, moving an atom of O by 1.3 Å. Its bare levels are that slab's, and the work is measured against it."]}, "run_times": ["structure search with the learned potential PET-MAD and D3 (164 atoms): 391 s on 16 vCPUs (Intel Xeon).", "r²SCAN+rVV10 potentials and edges of a bulk crystal in our DFT code, 2 runs (2 to 20 atoms): 6 to 7 s each on 16 vCPUs (AMD EPYC, Intel Xeon).", "HSE06 band edges of a bulk crystal in our DFT code (20 atoms): 101 s on 60 vCPUs (Intel Xeon).", "HSE06 band edges of a bulk crystal in our DFT code (2 atoms): 7 s on 16 vCPUs (Intel Xeon).", "r²SCAN+rVV10 relaxation of a slab in our DFT code, 5 runs (80 to 164 atoms): 47 to 387 s each on 16 vCPUs (AMD EPYC, Intel Xeon).", "r²SCAN+rVV10 single point of a slab in our DFT code, 5 runs (80 to 164 atoms): 30 to 218 s each on 16 vCPUs (AMD EPYC, Intel Xeon)."]}